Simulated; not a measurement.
{"reaction": "SiH3N(CH3)2 + SiHCl3 → SiH3SiCl3 + HN(CH3)2", "what": "Silylation in the gas: the SiCl3 of SiHCl3 takes the place of N(CH3)2 on Si, and that leaves with its H.", "about": "One reaction of two uncharged molecules in the gas. The first is a precursor for atomic layer or chemical vapour deposition, a fragment of one or the product of its earlier exchanges, and the other a co-reactant, etchant, by-product or radical that it may meet. Such reactions run where doses overlap, and are only analogues of those on a surface. The reaction was listed by rule, so the same pair may react faster in another way, and its molecules may never have been made. Each is taken as a monomer, though some, such as BH3 and many of Al's, dimerise. Formulas show which atoms are joined, and no multiple bonds.", "method": {"program": "PySCF 2.15.1, in Gaussian basis sets with density fitting. Elements beyond Kr have scalar-relativistic core potentials, and lighter ones no relativity.", "search": "The learned potential OrbMol-v2 searched each molecule's shapes, conformers and spins. It sought the path from random guesses with the bonds half made, and by drawing the free molecules together, and followed each saddle down on both sides. Isomers of one complex are taken to interconvert freely.", "structures": "The lowest few forms of each molecule and the lowest path's saddles were relaxed in ωB97X-D3(BJ), in def2-TZVP with def2-SVP on C and H. So were that path's intermediates, and the reactants' complex and the deepest one where the potential binds them by over 34 kJ/mol, in one whole spin. That functional also gave the harmonic vibrations (by finite differences), the dipoles, the Mayer bond orders and the Hirshfeld charges, whose free atoms are spherical, spin-restricted Hartree–Fock ones.", "energies": "Single points on those structures in def2-TZVPD, with no counterpoise correction. ωB97M-V is the main method, and each molecule has the spin that is lowest in it. Open shells are unrestricted, and so is a singlet saddle, pair's complex or molecule with a partly filled d shell, where ωB97X-D3(BJ) finds that lower. Those states were tested for stability only in that functional, from which the others start. The d⁰ molecules of Cr, Ru and Os were tested too, unless a doubt says otherwise, but are taken as open shells only where all four functionals prefer that by 8 kJ/mol or more, since exact exchange favours it. Other singlet molecules are restricted and untested. r²SCAN has no exact exchange, and usually puts barriers too low. Spin–orbit coupling is left out, but for the levels of free O, OH and halogen atoms, which are from separate first-order PBE0 runs in our DFT code.", "CCSD(T)": "On restricted Hartree–Fock orbitals with a frozen core, in def2-TZVPP, plus MP2's change on going to def2-QZVPP. It isn't extrapolated to a complete basis. Transition metals' outer s and p shells, and the d shells of Ga to Br and In to I, are correlated in these valence bases with no counterpoise correction, which overbinds their saddles and complexes (by up to 26 kJ/mol, or 39%, in a few tests in MP2).", "thermal_terms": "Ideal gases at 1 bar, of rigid rotors with unscaled harmonic vibrations, each in one conformer. The entropy of modes under about 100 cm⁻¹ is damped by Grimme's formula. All the methods share these terms.", "rates": "Transition-state theory from the free reactants over each saddle, with Eckart's tunnelling. That is in series with their meeting, as hard spheres 5 Å across, and with the products' parting, by detailed balance with such a meeting (or for a single product, with its falling apart at kT/h). They're forward rates, in the limit of high pressure, with any complex in a steady state. An error of 10 kJ/mol changes one eightfold at 300 °C. The shared entropies' error can be tenfold too, and isn't in the spread."}, "known_errors": ["Against measurements on small molecules, ωB97M-V missed three of our five marks. Its reaction enthalpies are off by 7 kJ/mol on average (8%) in 27 cases with no transition metal, which passed, and by 20 (24%) in 14 with one, which missed. Its 16 rates of abstraction are off threefold on average, which passed. Its 12 other rates are off twentyfold, and their changes between like cases by 106%, which missed. The worst are its only two of transition metals: Ti(NMe2)4 with NH3 is ten million times too slow, for no known reason, and Fe(CO)4 with H2, which changes spin, 20,000 times too fast. Its 20 activation energies are off by 7 kJ/mol (42%), which missed. In that order CCSD(T), which lacks that Ti case, is off by 6%, 16%, elevenfold, eightfold and 21%. Four more cases have no calculated rate. Nearly all the rates are of silanes and germanes, and none is of Mo, W, Ru, Rh or Ir, nor of an exchange between centres, a silylation, an addition to an oxo or a transfer of O.", "In 47 random cases with a rate, most of them small, a separate search from other random starts gave one over ten times higher in 1 (2%), by 300,000 times, and over ten times lower in 2.", "DFT refines only the potential's lowest saddle for a stage, unless that fails. "], "molecules": {"SiH3N(CH3)2": {"spin": "singlet", "reacting_bonds": ["Si–N 1.72 Å, order 1.11"], "charges_e": ["Si +0.34"], "dipole_D": 1.06, "symmetry_number": 1}, "SiHCl3": {"spin": "singlet", "reacting_bonds": ["H–Si 1.47 Å, order 0.94"], "dipole_D": 0.83, "symmetry_number": 3}, "SiH3SiCl3": {"spin": "singlet", "reacting_bonds": ["Si–Si 2.31 Å, order 0.94"], "charges_e": ["Si +0.22"], "dipole_D": 1.57, "symmetry_number": 3}, "HN(CH3)2": {"spin": "singlet", "reacting_bonds": ["H–N 1.01 Å, order 0.98"], "dipole_D": 1.07, "symmetry_number": 1}}, "reaction_enthalpy_at_298_K_kJ_mol": {"ωB97M-V": 50.0, "PW6B95-D3(BJ)": 41.2, "PBE0-D3(BJ)": 32.9, "r²SCAN-D4": 41.3, "CCSD(T)": 48.4, "range": "17.1 kJ/mol, 40% of their mean size", "signs": "agree"}, "of_which_zero_point_kJ_mol": 4.4, "reaction_entropy_at_298_K_J_mol_K": 2.7, "ωB97M-V_reaction_free_energy_at_1_bar_kJ_mol": {"100 °C": 49.3, "200 °C": 49.3, "300 °C": 49.3, "400 °C": 49.4}, "paths": [{"whole_spin": "singlet", "tries": 192, "path": "The lowest found. A lower one may exist.", "stages": [{"saddle_between": "the reactants' complex and an intermediate that of the reacting bonds has only the old Si–N and the new H–N, by descents in DFT", "imaginary_mode_cm-1": "70i", "enthalpy_over_the_free_reactants_at_298_K_kJ_mol": {"ωB97M-V": 110.5, "PW6B95-D3(BJ)": 110.4, "PBE0-D3(BJ)": 109.0, "r²SCAN-D4": 121.4, "CCSD(T)": 123.4, "range": "14.4 kJ/mol, 13% of their mean size", "signs": "agree"}, "of_which_zero_point_kJ_mol": 14.6, "entropy_at_298_K_J_mol_K": -170.6, "parting": ["Si–N 1.85 Å, order 0.79", "H–Si 2.31 Å, order 0.12"], "forming": ["Si–Si 4.20 Å, order 0.00", "H–N 1.03 Å, order 0.87"], "other_bonds_between_the_two": ["Si–Cl 3.11 Å, order 0.12"], "charge_on_the_first_reactants_atoms_e": 0.51, "structure_Å": "C 0.00 0.00 0.00; H 1.04 0.29 -0.19; H -0.33 0.42 0.96; H -0.10 -1.09 0.01; N -0.86 0.56 -1.07; C -0.39 0.22 -2.44; H -0.37 -0.87 -2.55; H -1.06 0.67 -3.17; H 0.62 0.63 -2.58; Si -2.65 0.12 -0.83; H -2.88 -0.12 0.60; H -2.68 -1.18 -1.55; H -3.47 1.13 -1.51; Cl -1.27 5.78 0.03; Si -0.68 3.81 -0.38; H -0.80 1.59 -1.00; Cl -2.24 2.74 0.81; Cl -1.69 3.51 -2.31"}, {"saddle_between": "an intermediate that of the reacting bonds has only the old Si–N and the new H–N and the products' complex, by descents in DFT", "imaginary_mode_cm-1": "51i", "enthalpy_over_the_free_reactants_at_298_K_kJ_mol": {"ωB97M-V": 104.5, "PW6B95-D3(BJ)": 106.6, "PBE0-D3(BJ)": 105.9, "r²SCAN-D4": 118.9, "CCSD(T)": 118.2, "range": "14.4 kJ/mol, 13% of their mean size", "signs": "agree"}, "of_which_zero_point_kJ_mol": 13.9, "entropy_at_298_K_J_mol_K": -173.0, "parting": ["Si–N 1.85 Å, order 0.83", "H–Si 3.00 Å, order 0.00"], "forming": ["Si–Si 3.74 Å, order 0.03", "H–N 1.04 Å, order 0.86"], "charge_on_the_first_reactants_atoms_e": 0.53, "structure_Å": "C 0.00 0.00 0.00; H 0.15 1.09 0.02; H -0.12 -0.40 1.02; H 0.86 -0.48 -0.48; N -1.23 -0.31 -0.78; C -1.10 0.09 -2.21; H -0.26 -0.45 -2.66; H -2.02 -0.18 -2.74; H -0.93 1.18 -2.27; Si -2.73 0.44 -0.02; H -2.71 0.13 1.42; H -3.88 -0.08 -0.78; H -2.50 1.88 -0.27; Cl -2.71 -2.82 -1.91; Si -3.55 -3.20 0.14; H -1.38 -1.33 -0.76; Cl -3.34 -5.30 0.12; Cl -1.62 -2.73 1.16"}], "lowest_complexes_found": [{"what": "the products' complex", "enthalpy_over_the_free_reactants_at_298_K_kJ_mol": {"ωB97M-V": 18.0, "PW6B95-D3(BJ)": 10.5, "PBE0-D3(BJ)": 3.1, "r²SCAN-D4": 13.5, "range": "14.9 kJ/mol, 132% of their mean size", "signs": "agree"}, "entropy_at_298_K_J_mol_K": -162.8, "parting": ["Si–N 2.90 Å, order 0.05", "H–Si 2.93 Å, order 0.00"], "forming": ["Si–Si 2.31 Å, order 0.92", "H–N 1.01 Å, order 0.95"], "charge_on_the_first_reactants_atoms_e": -0.03}, {"what": "an intermediate that of the reacting bonds has only the old Si–N and the new H–N", "enthalpy_over_the_free_reactants_at_298_K_kJ_mol": {"ωB97M-V": 74.4, "PW6B95-D3(BJ)": 76.8, "PBE0-D3(BJ)": 79.2, "r²SCAN-D4": 92.8, "range": "18.4 kJ/mol, 23% of their mean size", "signs": "agree"}, "entropy_at_298_K_J_mol_K": -160.9, "parting": ["Si–N 1.85 Å, order 0.81", "H–Si 2.77 Å, order 0.00"], "forming": ["Si–Si 4.47 Å, order 0.00", "H–N 1.03 Å, order 0.86"], "charge_on_the_first_reactants_atoms_e": 0.47}]}], "rates": {"°C": [100, 200, 300, 400], "log10_rate_constant_cm3_per_molecule_and_s": {"ωB97M-V": [-31.0, -27.7, -25.5, -23.9], "PW6B95-D3(BJ)": [-31.0, -27.7, -25.5, -24.0], "PBE0-D3(BJ)": [-30.9, -27.6, -25.4, -23.9], "r²SCAN-D4": [-32.6, -29.0, -26.6, -24.9], "CCSD(T)": [-32.8, -29.1, -26.7, -25.0], "range": [1.9, 1.5, 1.3, 1.1]}, "ωB97M-V_log10_chance_per_collision": [-21.5, -18.2, -16.1, -14.6], "ωB97M-V_limited_at_300_°C_by": "a saddle", "ωB97M-V_tunnelling_factor_at_the_highest_saddle": [1.0, 1.0, 1.0, 1.0]}, "run_times": ["search over shapes, conformers and spins, with the learned potential OrbMol-v2, 4 runs (5 to 13 atoms): 15 to 25 s each on 4 vCPUs (AMD EPYC).", "ωB97X-D3(BJ) relaxations and vibrations, and single points in four functionals, in PySCF, 2 runs (10 to 13 atoms): 95 to 245 s each on 4 vCPUs (AMD EPYC).", "ωB97X-D3(BJ) relaxations and vibrations, and single points in four functionals, in PySCF, 2 runs (5 to 8 atoms): 83 to 130 s each on 8 vCPUs (AMD EPYC, Intel Xeon).", "search for a reaction's path, with the learned potential OrbMol-v2, 2 runs (18 atoms): 462 to 923 s each on 16 vCPUs (AMD EPYC).", "ωB97X-D3(BJ) saddle search and vibrations, and single points in four functionals, in PySCF, 3 runs (18 atoms): 2,987 to 7,074 s each on 8 vCPUs (AMD EPYC, Intel Xeon).", "ωB97X-D3(BJ) relaxation of a complex, its vibrations, and single points in four functionals, in PySCF, 2 runs (18 atoms): 1,029 to 1,439 s each on 8 vCPUs (AMD EPYC).", "CCSD(T) in a triple-zeta basis, and MP2 in that and a quadruple-zeta one, in PySCF, 2 runs (18 atoms): 2,629 to 5,032 s each on 32 vCPUs (AMD EPYC, Intel Xeon).", "CCSD(T) in a triple-zeta basis, and MP2 in that and a quadruple-zeta one, in PySCF, 2 runs (8 to 13 atoms): 326 to 349 s each on 8 vCPUs (AMD EPYC).", "CCSD(T) in a triple-zeta basis, and MP2 in that and a quadruple-zeta one, in PySCF, 2 runs (5 to 10 atoms): 91 to 143 s each on 4 vCPUs (AMD EPYC)."]}